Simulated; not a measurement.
{"material": "Pnma CaSc₂O₄(001) on P4₂/mnm SnO₂(100)", "family": "junctions of semiconductors and insulators", "design": {"substrate": "SnO2", "film": "CaSc2O4", "fit": 1}, "method": "One abrupt interface between two stoichiometric slabs in vacuum, at 0 K, with the film strained to the substrate. Indices are on the axes of each space group's standard setting. Each crystal was relaxed beforehand in r²SCAN+rVV10 in VASP. The learned potential PET-MAD ranked its faces and endings, and with D3 chose the arrangement, and but for magnetic metals and some other magnets set the film's thinning and inner displacements and each slab's far face, which DFT holds as they are. r²SCAN+rVV10 in our DFT code (PAW, 480 eV, dipole correction) relaxed up to 6 Å on each side of the interface, and the same atoms of each slab alone, for up to three pairs of endings. The values are those of the pair with the highest work of separation less the cost of its two cuts, which is the potential's less what the bare slabs gain in DFT. Band edges are those of the unstrained bulk crystals in HSE06, plus any spin–orbit shift from r²SCAN in VASP, lined up by the atoms' potentials in each slab's middle, and followed to the interface along any field there.", "check_against_measurements": {"summary": "The valence offsets were compared with published measurements on 103 pairs, whatever face was measured, and the conduction offsets on 40, many of them derived from measured gaps. They were 0.91 and 0.93 eV off (root mean square). Half of the valence offsets were within 0.38 eV, but 19 missed by over 1 eV, and the worst by 3.9 eV. Sorted afterwards, those with a face that is said to be made neutral by a partly filled plane, or with a warning of a field, did no better than predicting no change, and those with a gap of over 6 eV were about 1.2 eV off. The work and the dipole are unchecked. About a fifth of the library was added after this comparison: most of its magnets, ordered alloys and semimetals, every crystal of over 24 atoms, and those with Pr, Nd or a noble gas.", "properties": {"valence offset": {"bar": "missed, with a mean error in a change of 0.92 eV, against a bar of 0.35 and 1.76 for predicting no change", "least_change_taken_as_resolved": "0.95 eV"}, "conduction offset": {"bar": "missed, with a mean error in a change of 0.70 eV, against a bar of 0.35 and 1.42 for predicting no change", "least_change_taken_as_resolved": "0.95 eV"}}}, "warnings": ["Only those faces of CaSc₂O₄ that have small cells were tried, so it may have one of lower energy.", "Nothing tests how far the two crystals would react in time, or whether this interface could be grown. Other faces, endings or oxygen contents can give very different values."], "substrate": {"formula": "SnO2", "space_group": "P4_2/mnm", "lattice_lengths_A": [4.752, 4.752, 3.205], "face": "(100)", "cells_in_the_ending": 1, "outer_planes_before_relaxing": "O, Sn at 0.9 Å, O at 1.8 Å, O at 2.4 Å", "on_the_relaxed_bare_face": "each element's outermost atom lies at a depth of 0.0 Å for O and 1.0 Å for Sn", "hse06_gap_eV": 2.85, "r2scan_rvv10_gap_without_spin_orbit_coupling_eV": 1.75, "spin_orbit_coupling_included": true, "bare_ionisation_energy_eV": 9.28, "bare_electron_affinity_eV": 6.43}, "film": {"formula": "CaSc2O4", "space_group": "Pnma", "lattice_lengths_A": [9.422, 3.139, 11.103], "face": "(001)", "cells_in_the_ending": 1, "outer_planes_before_relaxing": "O, CaO at 0.6 Å, Sc₂ at 1.2 Å, O at 1.6 Å", "on_the_relaxed_bare_face": "each element's outermost atom lies at a depth of 0.0 Å for O, 0.8 Å for Ca and 0.9 Å for Sc", "note": "The lattice lengths are the unstrained crystal's, and the bare levels the strained film's.", "hse06_gap_eV": 5.2, "r2scan_rvv10_gap_without_spin_orbit_coupling_eV": 3.99, "spin_orbit_coupling_included": false, "bare_ionisation_energy_eV": 6.7, "bare_electron_affinity_eV": 1.5}, "fit": "1 cell of CaSc₂O₄(001) on 2 of SnO₂(100), with [010] along [001], in 30.5 Å² and 104 atoms; the film is strained by +2.1% and +0.9% in the plane and −0.8% along its normal", "values": {"valence_offset_eV": 1.34, "conduction_offset_eV": 3.68, "work_of_separation_J_per_m2": 1.72, "shortest_distance_across_A": 2.03, "interface_dipole_eV": -1.25, "alignment": "staggered (type II), with the lower conduction edge in SnO₂ and the higher valence edge in CaSc₂O₄"}, "standard_errors": {}, "definitions": {"valence_offset_eV": "The film's valence edge less the substrate's.", "conduction_offset_eV": "The film's conduction edge less the substrate's.", "work_of_separation_J_per_m2": "The energy to part the interface into two relaxed slabs, with the film still strained.", "shortest_distance_across_A": "The shortest distance between an atom of the substrate and one of the film.", "interface_dipole_eV": "How far joining raises the film's levels against the substrate's, from where a common vacuum level puts them."}, "search": ["the learned potential PET-MAD, with D3's dispersion, relaxed 32 placings, and has a work of separation of 1.87 J/m² for this one", "SnO₂ ends, before relaxing and in one cell of its face, in O, Sn at 0.9 Å, O at 1.8 Å, O at 2.4 Å", "CaSc₂O₄ ends, before relaxing and in one cell of its face, in O, CaO at 0.6 Å, Sc₂ at 1.2 Å, O at 1.6 Å"], "other_endings": [], "bonding": "shortest distance across 2.03 Å (O–Sn, the film's atom first); contacts within 1.17 times their covalent radii and 0.7 Å of both atoms' shortest: O–Sn 3.3 per nm² at 2.03 Å, Sc–O 3.3 per nm² at 2.20 Å, Ca–O 3.3 per nm² at 2.36 Å", "structure": {"cell_A": [[3.205, 0.0, 0.0], [0.0, 9.504, 0.0], [0.0, 0.0, 53.76]], "symbols": "O Sn O O Sn O O Sn O O Sn O O Sn O O Sn O O Sn O O Sn O O Sn O O Sn O O Sn O O Sn O O Sn O O Sn O O Sn O O Sn O O O Ca Sc Sc O O O O Sc Sc Ca O O O O Ca Sc Sc O O O O Sc Sc Ca O O O O Ca Sc Sc O O O O Sc Sc Ca O O O O Ca Sc Sc O O O O Sc Sc Ca O O", "substrate_atoms": 48, "positions_from_the_learned_potential_A": [[3.2, 1.73, 6.52], [1.6, 2.32, 7.55], [0.0, 3.43, 8.41], [1.6, 0.97, 9.07], [3.2, 0.01, 9.95], [1.6, 3.82, 10.86], [0.0, 1.45, 11.41], [1.6, 2.38, 12.32], [0.0, 3.3, 13.25], [1.6, 0.92, 13.78], [0.0, 0.0, 14.7], [1.6, 3.83, 15.62], [0.0, 1.45, 16.15], [1.6, 2.38, 17.08], [0.0, 3.3, 18.0], [1.6, 0.92, 18.53], [0.0, 0.0, 19.45], [1.6, 3.88, 20.36], [0.01, 1.51, 20.84], [1.59, 2.44, 21.74], [3.17, 3.32, 22.69], [1.79, 0.93, 23.09], [0.28, 0.08, 24.07], [1.32, 3.43, 25.1], [3.2, 6.48, 6.52], [1.6, 7.07, 7.55], [0.0, 8.18, 8.41], [1.6, 5.72, 9.07], [3.2, 4.76, 9.95], [1.6, 8.57, 10.86], [0.0, 6.2, 11.41], [1.6, 7.13, 12.32], [0.0, 8.05, 13.25], [1.6, 5.68, 13.78], [0.0, 4.75, 14.7], [1.6, 8.58, 15.62], [0.0, 6.2, 16.15], [1.6, 7.13, 17.08], [0.0, 8.05, 18.0], [1.6, 5.68, 18.53], [0.0, 4.75, 19.45], [1.61, 8.57, 20.46], [3.2, 6.17, 20.99], [1.61, 7.05, 21.9], [0.05, 7.97, 22.91], [1.47, 5.65, 23.46], [3.01, 4.58, 24.33], [1.98, 9.36, 25.33], [2.52, 0.29, 47.24], [0.92, 3.17, 46.61], [2.52, 7.68, 46.48], [2.52, 4.31, 46.21], [0.92, 1.08, 46.35], [0.92, 5.91, 46.15], [0.92, 8.67, 45.18], [2.52, 1.57, 44.72], [2.52, 4.49, 44.23], [2.52, 9.25, 43.82], [0.92, 5.91, 43.83], [0.92, 2.74, 43.46], [2.52, 7.15, 43.18], [0.92, 0.22, 42.63], [0.92, 5.03, 41.95], [2.52, 2.47, 41.47], [0.92, 7.58, 41.25], [0.92, 1.16, 40.81], [2.52, 4.5, 40.76], [2.52, 9.25, 40.41], [2.53, 6.41, 39.84], [0.92, 4.08, 39.31], [0.92, 1.24, 38.73], [0.92, 5.99, 38.39], [2.52, 9.32, 38.34], [2.52, 2.91, 37.9], [0.92, 8.02, 37.68], [2.52, 5.45, 37.2], [2.52, 0.7, 36.44], [0.92, 3.27, 35.96], [2.52, 7.66, 35.74], [2.52, 4.57, 35.3], [0.92, 1.24, 35.25], [0.92, 5.99, 34.91], [0.92, 8.83, 34.33], [2.52, 1.65, 33.8], [2.52, 4.5, 33.23], [2.52, 9.25, 32.88], [0.92, 5.91, 32.83], [0.92, 2.82, 32.39], [2.52, 7.22, 32.17], [0.92, 0.28, 31.69], [0.94, 4.96, 31.01], [2.52, 2.44, 30.48], [0.91, 7.57, 30.15], [0.89, 1.17, 29.8], [2.55, 4.47, 29.81], [2.48, 9.28, 29.48], [2.56, 6.3, 28.92], [0.99, 4.04, 28.35], [0.85, 1.23, 27.66], [1.08, 5.97, 27.4], [2.44, 9.17, 27.44], [2.57, 2.93, 27.0], [0.84, 7.96, 27.37], [2.73, 5.47, 26.17]], "relaxed_positions_A": [[3.2, 1.73, 6.52], [1.6, 2.32, 7.55], [0.0, 3.43, 8.41], [1.6, 0.97, 9.07], [3.2, 0.01, 9.95], [1.6, 3.82, 10.86], [0.0, 1.45, 11.41], [1.6, 2.38, 12.32], [0.0, 3.3, 13.25], [1.6, 0.92, 13.78], [0.0, 0.0, 14.7], [1.6, 3.83, 15.62], [0.0, 1.45, 16.15], [1.6, 2.38, 17.08], [0.0, 3.3, 18.0], [1.6, 0.92, 18.53], [0.0, 0.0, 19.45], [1.6, 3.87, 20.33], [0.0, 1.51, 20.81], [1.58, 2.44, 21.74], [3.16, 3.34, 22.64], [1.78, 0.92, 23.06], [0.29, 0.09, 24.07], [1.34, 3.38, 25.03], [3.2, 6.48, 6.52], [1.6, 7.07, 7.55], [0.0, 8.18, 8.41], [1.6, 5.72, 9.07], [3.2, 4.76, 9.95], [1.6, 8.57, 10.86], [0.0, 6.2, 11.41], [1.6, 7.13, 12.32], [0.0, 8.05, 13.25], [1.6, 5.68, 13.78], [0.0, 4.75, 14.7], [1.6, 8.58, 15.62], [0.0, 6.2, 16.15], [1.6, 7.13, 17.08], [0.0, 8.05, 18.0], [1.6, 5.68, 18.53], [0.0, 4.75, 19.45], [1.61, 8.56, 20.43], [3.21, 6.18, 20.96], [1.62, 7.05, 21.91], [0.06, 7.99, 22.88], [1.48, 5.64, 23.44], [3.01, 4.56, 24.33], [1.98, 9.35, 25.31], [2.51, 0.27, 47.25], [0.91, 3.16, 46.62], [2.51, 7.67, 46.49], [2.51, 4.3, 46.21], [0.91, 1.07, 46.35], [0.91, 5.9, 46.15], [0.91, 8.66, 45.18], [2.51, 1.56, 44.72], [2.51, 4.48, 44.23], [2.51, 9.24, 43.82], [0.91, 5.9, 43.83], [0.91, 2.73, 43.46], [2.51, 7.14, 43.18], [0.91, 0.21, 42.63], [0.91, 5.02, 41.96], [2.51, 2.46, 41.47], [0.91, 7.57, 41.25], [0.91, 1.15, 40.81], [2.51, 4.49, 40.76], [2.51, 9.24, 40.42], [2.51, 6.4, 39.85], [0.91, 4.07, 39.31], [0.91, 1.23, 38.73], [0.91, 5.98, 38.39], [2.51, 9.31, 38.34], [2.51, 2.9, 37.9], [0.91, 8.01, 37.68], [2.51, 5.44, 37.2], [2.51, 0.69, 36.45], [0.91, 3.26, 35.96], [2.51, 7.65, 35.74], [2.51, 4.56, 35.31], [0.91, 1.23, 35.26], [0.91, 5.98, 34.91], [0.91, 8.82, 34.33], [2.51, 1.64, 33.8], [2.51, 4.49, 33.23], [2.51, 9.24, 32.88], [0.91, 5.9, 32.83], [0.91, 2.81, 32.39], [2.51, 7.21, 32.17], [0.91, 0.27, 31.69], [0.93, 4.96, 30.98], [2.5, 2.42, 30.45], [0.9, 7.55, 30.19], [0.88, 1.14, 29.81], [2.54, 4.45, 29.8], [2.47, 9.24, 29.47], [2.56, 6.28, 28.88], [0.97, 4.02, 28.33], [0.84, 1.2, 27.64], [1.05, 5.96, 27.41], [2.43, 9.15, 27.45], [2.53, 2.9, 27.01], [0.83, 7.95, 27.31], [2.72, 5.42, 26.14]], "largest_force_eV_per_A": 0.029}, "run_times": ["structure search with the learned potential PET-MAD and D3 (104 atoms): 239 s on 16 vCPUs (AMD EPYC).", "r²SCAN+rVV10 potentials and edges of a bulk crystal in our DFT code, 2 runs (6 to 28 atoms): 6 to 17 s each on 16 vCPUs (Intel Xeon).", "HSE06 band edges of a bulk crystal in our DFT code (6 atoms): 5 s on 16 vCPUs (AMD EPYC).", "HSE06 band edges of a bulk crystal in our DFT code (28 atoms): 17 s on 60 vCPUs (AMD EPYC).", "r²SCAN+rVV10 relaxation of a slab in our DFT code, 3 runs (48 to 104 atoms): 36 to 272 s each on 16 vCPUs (AMD EPYC).", "r²SCAN+rVV10 single point of a slab in our DFT code, 3 runs (48 to 104 atoms): 17 to 110 s each on 16 vCPUs (AMD EPYC)."]}